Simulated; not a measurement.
{"material": "Cm ScAl₃N₄(010) [wurtzite (11-20)] on I-42m NiSi₃P₄(101)", "family": "junctions of semiconductors and insulators", "design": {"substrate": "NiSi3P4", "film": "ScAl3N4", "fit": 1}, "method": "One abrupt interface between two stoichiometric slabs in vacuum, at 0 K, with the film strained to the substrate. Indices are on the axes of each space group's standard setting. Each crystal was relaxed beforehand in r²SCAN+rVV10 in VASP. The learned potential PET-MAD ranked its faces and endings, and with D3 chose the arrangement, and but for magnetic metals and some other magnets set the film's thinning and inner displacements and each slab's far face, which DFT holds as they are. r²SCAN+rVV10 in our DFT code (PAW, 480 eV, dipole correction) relaxed up to 6 Å on each side of the interface, and the same atoms of each slab alone, for up to three pairs of endings. The values are those of the pair with the highest work of separation less the cost of its two cuts, which is the potential's less what the bare slabs gain in DFT. Band edges are those of the unstrained bulk crystals in HSE06, plus any spin–orbit shift from r²SCAN in VASP, lined up by the atoms' potentials in each slab's middle, and followed to the interface along any field there.", "check_against_measurements": {"summary": "The valence offsets were compared with published measurements on 103 pairs, whatever face was measured, and the conduction offsets on 40, many of them derived from measured gaps. They were 0.91 and 0.93 eV off (root mean square). Half of the valence offsets were within 0.38 eV, but 19 missed by over 1 eV, and the worst by 3.9 eV. Sorted afterwards, those with a face that is said to be made neutral by a partly filled plane, or with a warning of a field, did no better than predicting no change, and those with a gap of over 6 eV were about 1.2 eV off. The work and the dipole are unchecked. About a fifth of the library was added after this comparison: most of its magnets, ordered alloys and semimetals, every crystal of over 24 atoms, and those with Pr, Nd or a noble gas.", "properties": {"valence offset": {"bar": "missed, with a mean error in a change of 0.92 eV, against a bar of 0.35 and 1.76 for predicting no change", "least_change_taken_as_resolved": "0.95 eV"}, "conduction offset": {"bar": "missed, with a mean error in a change of 0.70 eV, against a bar of 0.35 and 1.42 for predicting no change", "least_change_taken_as_resolved": "0.95 eV"}}}, "known_limit": "Our DFT code often warns that a k-mesh, which is shifted off Γ, lacks the crystal's symmetry. For 107 bulk crystals with that warning, the HSE06 gaps were within 0.1 eV of VASP's. Its effect on the slabs is untested.", "warnings": ["ScAl₃N₄ is a small ordered cell, which stands for a crystal whose mixed atoms are usually disordered. Its gap and band edges may differ from a random one's by a few tenths of an eV.", "Nothing tests how far the two crystals would react in time, or whether this interface could be grown. Other faces, endings or oxygen contents can give very different values."], "caution": "Some of these results are doubtful; see the notes after them.", "substrate": {"formula": "NiSi3P4", "space_group": "I-42m", "lattice_lengths_A": [5.155, 5.155, 10.338], "face": "(101)", "cells_in_the_ending": 2, "outer_planes_before_relaxing": "Ni, P₂ at 0.6 Å, Si₂ at 1.2 Å, P₂ at 1.7 Å", "on_the_relaxed_bare_face": "each element's outermost atom lies at a depth of 0.0 Å for P, 0.3 Å for Ni and 0.7 Å for Si", "hse06_gap_eV": 0.91, "r2scan_rvv10_gap_without_spin_orbit_coupling_eV": 0.42, "spin_orbit_coupling_included": false, "bare_ionisation_energy_eV": 5.74, "bare_electron_affinity_eV": 4.83}, "film": {"formula": "ScAl3N4", "space_group": "Cm", "lattice_lengths_A": [11.554, 3.202, 5.592], "face": "(010)", "cells_in_the_ending": 1, "outer_planes_before_relaxing": "ScAl₃N₄, ScAl₃N₄ at 1.6 Å", "on_the_relaxed_bare_face": "each element's outermost atom lies at a depth of 0.0 Å for Sc, 0.1 Å for N and 0.5 Å for Al", "note": "The lattice lengths are the unstrained crystal's, and the bare levels the strained film's.", "hse06_gap_eV": 5.04, "r2scan_rvv10_gap_without_spin_orbit_coupling_eV": 4.23, "spin_orbit_coupling_included": false, "bare_ionisation_energy_eV": 6.09, "bare_electron_affinity_eV": 1.05}, "fit": "2 cells of ScAl₃N₄(010) on 4 of NiSi₃P₄(101), with [101] along [010], in 119.1 Å² and 352 atoms; the film is strained by +3.3% and +2.0% in the plane and −1.5% along its normal", "values": {"valence_offset_eV": -2.46, "conduction_offset_eV": 1.66, "work_of_separation_J_per_m2": 1.54, "shortest_distance_across_A": 1.77, "interface_dipole_eV": -2.12, "alignment": "straddling (type I), with the lower conduction edge in NiSi₃P₄ and the higher valence edge in NiSi₃P₄"}, "standard_errors": {}, "definitions": {"valence_offset_eV": "The film's valence edge less the substrate's.", "conduction_offset_eV": "The film's conduction edge less the substrate's.", "work_of_separation_J_per_m2": "The energy to part the interface into two relaxed slabs, with the film still strained.", "shortest_distance_across_A": "The shortest distance between an atom of the substrate and one of the film.", "interface_dipole_eV": "How far joining raises the film's levels against the substrate's, from where a common vacuum level puts them."}, "search": ["the learned potential PET-MAD, with D3's dispersion, relaxed 64 placings of 2 pairs of endings, and has a work of separation of 1.56 J/m² for this one", "NiSi₃P₄(101) is made neutral by a partly filled outer plane, and ends, before relaxing and in 2 cells of its face, in Ni, P₂ at 0.6 Å, Si₂ at 1.2 Å, P₂ at 1.7 Å", "ScAl₃N₄ ends, before relaxing and in one cell of its face, in ScAl₃N₄, ScAl₃N₄ at 1.6 Å", "ScAl₃N₄'s indices are on its ordered cell's axes, and its (010) is the (11-20) face of its parent wurtzite"], "other_endings": ["in the same DFT with NiSi₃P₄ ending in Si, P₂ at 0.6 Å, Si₂ at 1.2 Å, P₂ at 1.7 Å, which ranks 0.13 J/m² behind: valence offset −2.72 eV, conduction offset +1.40 eV, dipole −2.07 eV and work of separation 1.54 J/m², with a bare ionisation energy of 5.43 eV for NiSi₃P₄ and N–Si nearest across (its joined cell's furthest atom, of P, moved 1.46 Å; less sure, for a field in a slab, next to no gap in the joined cell, states deep in a bare slab's gap, a rearranged joined cell and a rearranged bare slab)"], "bonding": "shortest distance across 1.77 Å (N–Si, the film's atom first); contacts within 1.17 times their covalent radii and 0.7 Å of both atoms' shortest: N–Si 1.7 per nm² at 1.77–1.78 Å, N–P 1.7 per nm² at 1.82–1.85 Å, N–Ni 1.7 per nm² at 1.99–2.00 Å, Al–Si 1.7 per nm² at 2.48–2.49 Å, Al–P 1.7 per nm² at 2.51 Å, Sc–P 3.4 per nm² at 2.76–3.08 Å", "structure": {"cell_A": [[10.31, 0.0, 0.0], [0.0, 11.552, 0.0], [0.0, 0.0, 56.0]], "symbols": "Ni P P Si Si P P Si Si P P Si Si P P Ni Ni P P Si Si P P Si Si P P Si Si P P Ni Ni P P Si Si P P Si Si P P Si Si P P Ni Ni P P Si Si P P Si Si P P Si Si P P Ni Ni P P Si Si P P Si Si P P Si Si P P Ni Ni P P Si Si P P Si Si P P Si Si P P Ni Ni P P Si Si P P Si Si P P Si Si P P Ni Ni P P Si Si P P Si Si P P Si Si P P Ni Ni P P Si Si P P Si Si P P Si Si P P Ni Ni P P Si Si P P Si Si P P Si Si P P Ni Sc Al Al Al N N N N Sc Al Al Al N N N N Sc Al Al Al N N N N Sc Al Al Al N N N N Sc Al Al Al N N N N Sc Al Al Al N N N N Sc Al Al Al N N N N Sc Al Al Al N N N N Sc Al Al Al N N N N Sc Al Al Al N N N N Sc Al Al Al N N N N Sc Al Al Al N N N N Sc Al Al Al N N N N Sc Al Al Al N N N N Sc Al Al Al N N N N Sc Al Al Al N N N N Sc Al Al Al N N N N Sc Al Al Al N N N N Sc Al Al Al N N N N Sc Al Al Al N N N N Sc Al Al Al N N N N Sc Al Al Al N N N N Sc Al Al Al N N N N Sc Al Al Al N N N N", "substrate_atoms": 160, "positions_from_the_learned_potential_A": [[0.87, 10.98, 8.01], [3.67, 7.49, 7.49], [1.09, 1.62, 7.63], [2.49, 9.25, 8.24], [0.35, 3.07, 9.17], [3.97, 10.91, 8.73], [1.22, 5.13, 8.65], [2.45, 0.96, 9.22], [10.16, 6.97, 9.16], [1.32, 8.52, 10.05], [3.53, 2.79, 10.05], [0.07, 10.34, 10.5], [2.5, 4.74, 10.46], [1.25, 0.61, 11.11], [3.85, 6.45, 11.06], [0.01, 2.38, 11.48], [2.6, 8.08, 11.71], [3.81, 9.77, 12.22], [1.23, 4.03, 12.22], [2.58, 0.04, 12.79], [0.0, 5.81, 12.79], [3.91, 1.81, 13.3], [1.33, 7.58, 13.3], [2.58, 3.5, 13.95], [0.0, 9.28, 13.95], [1.33, 10.97, 14.59], [3.91, 5.19, 14.59], [0.0, 1.19, 15.1], [2.58, 6.96, 15.1], [1.25, 3.0, 15.69], [3.82, 8.77, 15.69], [0.0, 4.65, 16.25], [2.58, 10.43, 16.25], [3.82, 0.53, 16.82], [1.25, 6.31, 16.82], [2.58, 2.34, 17.4], [0.0, 8.11, 17.4], [3.91, 4.11, 17.91], [1.33, 9.88, 17.91], [2.58, 5.8, 18.56], [0.0, 0.03, 18.56], [1.33, 1.72, 19.2], [3.91, 7.49, 19.2], [0.0, 3.49, 19.71], [2.58, 9.26, 19.71], [1.25, 5.3, 20.3], [3.82, 11.07, 20.3], [0.0, 6.95, 20.86], [2.58, 1.18, 20.86], [3.82, 2.83, 21.43], [1.25, 8.61, 21.43], [2.58, 4.64, 22.02], [0.0, 10.41, 22.02], [3.91, 6.41, 22.53], [1.33, 0.63, 22.53], [2.58, 8.1, 23.17], [0.0, 2.33, 23.17], [1.33, 4.02, 23.82], [3.91, 9.79, 23.82], [0.0, 5.79, 24.32], [2.58, 0.01, 24.32], [1.24, 7.6, 24.92], [3.86, 1.78, 24.93], [10.3, 9.26, 25.5], [2.68, 3.5, 25.34], [3.83, 5.14, 26.07], [1.26, 10.91, 26.04], [2.59, 6.97, 26.64], [0.02, 1.18, 26.59], [3.92, 8.72, 27.13], [1.37, 2.96, 26.92], [2.63, 10.43, 27.76], [0.1, 4.58, 27.85], [1.34, 6.37, 28.42], [3.94, 0.59, 28.48], [10.2, 8.38, 29.14], [2.37, 2.28, 28.78], [1.42, 9.91, 29.54], [3.92, 3.77, 29.52], [2.81, 5.53, 29.92], [6.03, 10.98, 8.01], [8.83, 7.49, 7.49], [6.24, 1.62, 7.63], [7.64, 9.25, 8.24], [5.5, 3.07, 9.17], [9.13, 10.91, 8.73], [6.38, 5.13, 8.65], [7.61, 0.96, 9.22], [5.0, 6.97, 9.16], [6.47, 8.52, 10.05], [8.69, 2.79, 10.05], [5.22, 10.34, 10.5], [7.66, 4.74, 10.46], [6.4, 0.61, 11.11], [9.0, 6.45, 11.06], [5.17, 2.38, 11.48], [7.76, 8.08, 11.71], [8.96, 9.77, 12.22], [6.38, 4.03, 12.22], [7.73, 0.04, 12.79], [5.15, 5.81, 12.79], [9.06, 1.81, 13.3], [6.49, 7.58, 13.3], [7.73, 3.5, 13.95], [5.15, 9.28, 13.95], [6.49, 10.97, 14.59], [9.06, 5.19, 14.59], [5.15, 1.19, 15.1], [7.73, 6.96, 15.1], [6.4, 3.0, 15.69], [8.98, 8.77, 15.69], [5.15, 4.65, 16.25], [7.73, 10.43, 16.25], [8.98, 0.53, 16.82], [6.4, 6.31, 16.82], [7.73, 2.34, 17.4], [5.15, 8.11, 17.4], [9.06, 4.11, 17.91], [6.49, 9.88, 17.91], [7.73, 5.8, 18.56], [5.15, 0.03, 18.56], [6.49, 1.72, 19.2], [9.06, 7.49, 19.2], [5.15, 3.49, 19.71], [7.73, 9.26, 19.71], [6.4, 5.3, 20.3], [8.98, 11.07, 20.3], [5.15, 6.95, 20.86], [7.73, 1.18, 20.86], [8.98, 2.83, 21.43], [6.4, 8.61, 21.43], [7.73, 4.64, 22.02], [5.15, 10.41, 22.02], [9.06, 6.41, 22.53], [6.49, 0.63, 22.53], [7.73, 8.1, 23.17], [5.15, 2.33, 23.17], [6.49, 4.02, 23.82], [9.06, 9.79, 23.82], [5.15, 5.79, 24.32], [7.73, 0.01, 24.32], [6.42, 7.58, 24.92], [8.99, 1.8, 24.89], [5.16, 9.23, 25.46], [7.85, 3.54, 25.35], [9.03, 5.16, 26.11], [6.39, 10.9, 26.03], [7.75, 6.96, 26.67], [5.21, 1.17, 26.66], [9.07, 8.74, 27.19], [6.52, 3.0, 26.92], [7.7, 10.42, 27.8], [5.17, 4.56, 27.81], [6.38, 6.36, 28.36], [8.97, 0.66, 28.32], [5.06, 8.21, 29.03], [7.55, 2.43, 28.81], [6.5, 9.8, 29.56], [9.12, 3.88, 29.58], [7.73, 5.49, 29.84], [5.09, 9.25, 48.51], [2.73, 11.01, 47.93], [0.11, 9.53, 48.05], [7.81, 10.94, 48.01], [4.51, 11.15, 48.2], [1.93, 9.39, 48.13], [9.56, 11.07, 48.4], [7.02, 9.33, 48.13], [10.25, 6.44, 46.88], [7.74, 8.33, 46.74], [5.17, 6.4, 46.78], [2.58, 8.29, 46.74], [9.67, 8.45, 46.74], [7.17, 6.43, 46.73], [4.47, 8.16, 46.87], [2.05, 6.43, 46.7], [5.13, 9.29, 45.24], [2.66, 11.25, 45.11], [0.02, 9.35, 45.15], [7.74, 11.2, 45.12], [4.58, 11.33, 45.15], [2.03, 9.33, 45.15], [9.64, 11.12, 45.22], [7.23, 9.31, 45.13], [10.3, 6.43, 43.6], [7.82, 8.38, 43.6], [5.18, 6.47, 43.6], [2.59, 8.33, 43.59], [9.75, 8.45, 43.6], [7.18, 6.46, 43.59], [4.48, 8.22, 43.6], [2.1, 6.43, 43.6], [5.15, 9.32, 42.02], [2.67, 11.26, 42.02], [0.03, 9.36, 42.02], [7.74, 11.22, 42.02], [4.6, 11.34, 42.02], [2.03, 9.35, 42.02], [9.63, 11.11, 42.02], [7.25, 9.32, 42.02], [10.3, 6.43, 40.44], [7.82, 8.38, 40.44], [5.18, 6.47, 40.44], [2.59, 8.33, 40.44], [9.75, 8.45, 40.44], [7.18, 6.46, 40.44], [4.48, 8.22, 40.44], [2.1, 6.43, 40.44], [5.15, 9.32, 38.87], [2.67, 11.26, 38.87], [0.03, 9.36, 38.87], [7.74, 11.22, 38.87], [4.6, 11.34, 38.87], [2.03, 9.35, 38.87], [9.63, 11.11, 38.87], [7.25, 9.32, 38.87], [10.3, 6.43, 37.29], [7.82, 8.38, 37.29], [5.18, 6.47, 37.29], [2.59, 8.33, 37.29], [9.75, 8.45, 37.29], [7.18, 6.46, 37.29], [4.48, 8.22, 37.29], [2.1, 6.43, 37.29], [5.14, 9.32, 35.68], [2.66, 11.25, 35.77], [0.02, 9.36, 35.7], [7.76, 11.22, 35.74], [4.59, 11.33, 35.7], [2.03, 9.34, 35.72], [9.65, 11.12, 35.64], [7.24, 9.33, 35.73], [10.29, 6.46, 34.12], [7.79, 8.37, 34.18], [5.18, 6.49, 34.2], [2.58, 8.32, 34.17], [9.71, 8.47, 34.08], [7.16, 6.48, 34.21], [4.49, 8.27, 33.98], [2.07, 6.46, 34.25], [5.12, 9.35, 32.34], [2.6, 11.25, 32.7], [10.3, 9.35, 32.51], [7.69, 11.21, 32.59], [4.49, 11.35, 32.48], [1.99, 9.34, 32.6], [9.57, 11.07, 32.32], [7.2, 9.32, 32.61], [10.27, 6.16, 30.84], [7.7, 8.28, 31.12], [5.07, 6.38, 31.2], [2.49, 8.29, 31.1], [9.58, 8.24, 30.78], [6.94, 6.56, 31.28], [4.35, 8.05, 30.63], [1.91, 6.56, 31.34], [5.09, 3.48, 48.51], [2.73, 5.24, 47.93], [0.11, 3.76, 48.05], [7.81, 5.17, 48.01], [4.51, 5.38, 48.2], [1.93, 3.62, 48.13], [9.56, 5.29, 48.4], [7.02, 3.55, 48.13], [10.25, 0.67, 46.88], [7.74, 2.56, 46.74], [5.17, 0.62, 46.78], [2.58, 2.51, 46.74], [9.67, 2.68, 46.74], [7.17, 0.65, 46.73], [4.47, 2.39, 46.87], [2.05, 0.66, 46.7], [5.13, 3.52, 45.24], [2.66, 5.47, 45.11], [0.02, 3.57, 45.15], [7.74, 5.42, 45.12], [4.58, 5.55, 45.15], [2.03, 3.56, 45.15], [9.64, 5.34, 45.22], [7.23, 3.53, 45.13], [10.3, 0.65, 43.6], [7.82, 2.6, 43.6], [5.18, 0.69, 43.6], [2.59, 2.55, 43.59], [9.75, 2.68, 43.6], [7.18, 0.69, 43.59], [4.48, 2.44, 43.6], [2.1, 0.66, 43.6], [5.15, 3.54, 42.02], [2.67, 5.49, 42.02], [0.03, 3.58, 42.02], [7.74, 5.44, 42.02], [4.6, 5.56, 42.02], [2.03, 3.58, 42.02], [9.63, 5.33, 42.02], [7.25, 3.54, 42.02], [10.3, 0.65, 40.44], [7.82, 2.6, 40.44], [5.18, 0.69, 40.44], [2.59, 2.55, 40.44], [9.75, 2.68, 40.44], [7.18, 0.69, 40.44], [4.48, 2.44, 40.44], [2.1, 0.66, 40.44], [5.15, 3.54, 38.87], [2.67, 5.49, 38.87], [0.03, 3.58, 38.87], [7.74, 5.44, 38.87], [4.6, 5.56, 38.87], [2.03, 3.58, 38.87], [9.63, 5.33, 38.87], [7.25, 3.54, 38.87], [10.3, 0.65, 37.29], [7.82, 2.6, 37.29], [5.18, 0.69, 37.29], [2.59, 2.55, 37.29], [9.75, 2.68, 37.29], [7.18, 0.69, 37.29], [4.48, 2.44, 37.29], [2.1, 0.66, 37.29], [5.13, 3.54, 35.7], [2.66, 5.49, 35.77], [0.02, 3.57, 35.72], [7.74, 5.44, 35.75], [4.58, 5.57, 35.73], [2.02, 3.57, 35.73], [9.64, 5.32, 35.69], [7.23, 3.55, 35.74], [10.31, 0.62, 34.0], [7.78, 2.57, 34.22], [5.18, 0.67, 34.13], [2.55, 2.52, 34.22], [9.7, 2.64, 34.12], [7.17, 0.67, 34.19], [4.45, 2.42, 34.07], [2.07, 0.64, 34.27], [5.1, 3.57, 32.54], [2.58, 5.5, 32.71], [10.26, 3.6, 32.61], [7.7, 5.46, 32.66], [4.49, 5.54, 32.7], [1.92, 3.63, 32.66], [9.58, 5.34, 32.54], [7.17, 3.6, 32.67], [0.03, 0.6, 30.71], [7.67, 2.46, 31.29], [5.15, 0.81, 31.02], [2.41, 2.47, 31.28], [9.57, 2.8, 30.93], [6.94, 0.8, 31.32], [4.33, 2.62, 30.81], [1.79, 0.81, 31.51]], "relaxed_positions_A": [[0.87, 10.98, 8.01], [3.67, 7.49, 7.49], [1.09, 1.62, 7.63], [2.49, 9.25, 8.24], [0.35, 3.07, 9.17], [3.97, 10.91, 8.73], [1.22, 5.13, 8.65], [2.45, 0.96, 9.22], [10.16, 6.97, 9.16], [1.32, 8.52, 10.05], [3.53, 2.79, 10.05], [0.07, 10.34, 10.5], [2.5, 4.74, 10.46], [1.25, 0.61, 11.11], [3.85, 6.45, 11.06], [0.01, 2.38, 11.48], [2.6, 8.08, 11.71], [3.81, 9.77, 12.22], [1.23, 4.03, 12.22], [2.58, 0.04, 12.79], [0.0, 5.81, 12.79], [3.91, 1.81, 13.3], [1.33, 7.58, 13.3], [2.58, 3.5, 13.95], [0.0, 9.28, 13.95], [1.33, 10.97, 14.59], [3.91, 5.19, 14.59], [0.0, 1.19, 15.1], [2.58, 6.96, 15.1], [1.25, 3.0, 15.69], [3.82, 8.77, 15.69], [0.0, 4.65, 16.25], [2.58, 10.43, 16.25], [3.82, 0.53, 16.82], [1.25, 6.31, 16.82], [2.58, 2.34, 17.4], [0.0, 8.11, 17.4], [3.91, 4.11, 17.91], [1.33, 9.88, 17.91], [2.58, 5.8, 18.56], [0.0, 0.03, 18.56], [1.33, 1.72, 19.2], [3.91, 7.49, 19.2], [0.0, 3.49, 19.71], [2.58, 9.26, 19.71], [1.25, 5.3, 20.3], [3.82, 11.07, 20.3], [0.0, 6.95, 20.86], [2.58, 1.18, 20.86], [3.82, 2.83, 21.43], [1.25, 8.61, 21.43], [2.58, 4.64, 22.02], [0.0, 10.41, 22.02], [3.91, 6.41, 22.53], [1.33, 0.63, 22.53], [2.58, 8.1, 23.17], [0.0, 2.33, 23.17], [1.33, 4.02, 23.82], [3.91, 9.79, 23.82], [0.0, 5.79, 24.32], [2.58, 0.01, 24.32], [1.23, 7.61, 24.92], [3.83, 1.8, 24.92], [10.29, 9.27, 25.52], [2.63, 3.49, 25.4], [3.82, 5.13, 26.08], [1.26, 10.92, 26.06], [2.58, 6.96, 26.63], [-0.01, 1.18, 26.6], [3.91, 8.71, 27.15], [1.33, 2.96, 26.99], [2.62, 10.43, 27.8], [0.04, 4.6, 27.88], [1.32, 6.38, 28.42], [3.94, 0.59, 28.51], [10.19, 8.38, 29.17], [2.39, 2.3, 28.83], [1.41, 9.92, 29.59], [3.89, 3.85, 29.55], [2.72, 5.58, 29.9], [6.03, 10.98, 8.01], [8.83, 7.49, 7.49], [6.24, 1.62, 7.63], [7.64, 9.25, 8.24], [5.5, 3.07, 9.17], [9.13, 10.91, 8.73], [6.38, 5.13, 8.65], [7.61, 0.96, 9.22], [5.0, 6.97, 9.16], [6.47, 8.52, 10.05], [8.69, 2.79, 10.05], [5.22, 10.34, 10.5], [7.66, 4.74, 10.46], [6.4, 0.61, 11.11], [9.0, 6.45, 11.06], [5.17, 2.38, 11.48], [7.76, 8.08, 11.71], [8.96, 9.77, 12.22], [6.38, 4.03, 12.22], [7.73, 0.04, 12.79], [5.15, 5.81, 12.79], [9.06, 1.81, 13.3], [6.49, 7.58, 13.3], [7.73, 3.5, 13.95], [5.15, 9.28, 13.95], [6.49, 10.97, 14.59], [9.06, 5.19, 14.59], [5.15, 1.19, 15.1], [7.73, 6.96, 15.1], [6.4, 3.0, 15.69], [8.98, 8.77, 15.69], [5.15, 4.65, 16.25], [7.73, 10.43, 16.25], [8.98, 0.53, 16.82], [6.4, 6.31, 16.82], [7.73, 2.34, 17.4], [5.15, 8.11, 17.4], [9.06, 4.11, 17.91], [6.49, 9.88, 17.91], [7.73, 5.8, 18.56], [5.15, 0.03, 18.56], [6.49, 1.72, 19.2], [9.06, 7.49, 19.2], [5.15, 3.49, 19.71], [7.73, 9.26, 19.71], [6.4, 5.3, 20.3], [8.98, 11.07, 20.3], [5.15, 6.95, 20.86], [7.73, 1.18, 20.86], [8.98, 2.83, 21.43], [6.4, 8.61, 21.43], [7.73, 4.64, 22.02], [5.15, 10.41, 22.02], [9.06, 6.41, 22.53], [6.49, 0.63, 22.53], [7.73, 8.1, 23.17], [5.15, 2.33, 23.17], [6.49, 4.02, 23.82], [9.06, 9.79, 23.82], [5.15, 5.79, 24.32], [7.73, 0.01, 24.32], [6.41, 7.6, 24.92], [8.97, 1.82, 24.89], [5.15, 9.25, 25.48], [7.8, 3.52, 25.4], [9.01, 5.14, 26.11], [6.4, 10.9, 26.05], [7.74, 6.96, 26.66], [5.18, 1.16, 26.65], [9.05, 8.75, 27.21], [6.49, 2.99, 26.98], [7.69, 10.43, 27.84], [5.15, 4.57, 27.83], [6.39, 6.36, 28.37], [8.98, 0.66, 28.37], [5.05, 8.19, 29.04], [7.58, 2.45, 28.83], [6.46, 9.79, 29.6], [9.09, 3.93, 29.64], [7.69, 5.52, 29.85], [5.11, 9.24, 48.57], [2.76, 11.0, 47.99], [0.14, 9.52, 48.1], [7.83, 10.92, 48.06], [4.53, 11.13, 48.26], [1.95, 9.38, 48.19], [9.58, 11.05, 48.46], [7.05, 9.31, 48.19], [10.27, 6.43, 46.94], [7.76, 8.32, 46.79], [5.19, 6.38, 46.84], [2.61, 8.27, 46.8], [9.7, 8.44, 46.8], [7.19, 6.41, 46.79], [4.49, 8.15, 46.92], [2.07, 6.42, 46.75], [5.16, 9.28, 45.3], [2.68, 11.23, 45.17], [0.04, 9.33, 45.21], [7.77, 11.18, 45.18], [4.6, 11.31, 45.21], [2.05, 9.32, 45.21], [9.67, 11.1, 45.28], [7.26, 9.29, 45.19], [10.33, 6.41, 43.65], [7.85, 8.36, 43.65], [5.21, 6.45, 43.65], [2.61, 8.31, 43.65], [9.78, 8.43, 43.65], [7.21, 6.45, 43.65], [4.5, 8.2, 43.65], [2.12, 6.42, 43.65], [5.17, 9.3, 42.08], [2.69, 11.25, 42.08], [0.05, 9.34, 42.08], [7.77, 11.2, 42.08], [4.62, 11.32, 42.08], [2.05, 9.34, 42.08], [9.66, 11.09, 42.08], [7.28, 9.3, 42.08], [10.33, 6.41, 40.5], [7.85, 8.36, 40.5], [5.21, 6.45, 40.5], [2.61, 8.31, 40.5], [9.78, 8.43, 40.5], [7.21, 6.45, 40.5], [4.5, 8.2, 40.5], [2.12, 6.42, 40.5], [5.17, 9.3, 38.92], [2.69, 11.25, 38.92], [0.05, 9.34, 38.92], [7.77, 11.2, 38.92], [4.62, 11.32, 38.92], [2.05, 9.34, 38.92], [9.66, 11.09, 38.92], [7.28, 9.3, 38.92], [10.33, 6.41, 37.35], [7.85, 8.36, 37.35], [5.21, 6.45, 37.35], [2.61, 8.31, 37.35], [9.78, 8.43, 37.35], [7.21, 6.45, 37.35], [4.5, 8.2, 37.35], [2.12, 6.42, 37.35], [5.15, 9.29, 35.71], [2.69, 11.23, 35.83], [0.05, 9.35, 35.74], [7.78, 11.2, 35.78], [4.62, 11.31, 35.76], [2.06, 9.32, 35.78], [9.69, 11.11, 35.7], [7.25, 9.31, 35.8], [10.31, 6.44, 34.16], [7.8, 8.36, 34.23], [5.21, 6.47, 34.25], [2.6, 8.3, 34.21], [9.72, 8.46, 34.13], [7.18, 6.46, 34.29], [4.51, 8.25, 34.02], [2.08, 6.44, 34.32], [5.13, 9.33, 32.34], [2.6, 11.23, 32.76], [10.3, 9.32, 32.53], [7.68, 11.19, 32.64], [4.49, 11.33, 32.53], [2.0, 9.33, 32.66], [9.55, 11.04, 32.38], [7.19, 9.3, 32.68], [10.26, 6.16, 30.89], [7.7, 8.27, 31.16], [5.1, 6.37, 31.26], [2.48, 8.26, 31.14], [9.58, 8.22, 30.83], [6.95, 6.55, 31.39], [4.33, 7.98, 30.65], [1.89, 6.54, 31.43], [5.11, 3.46, 48.57], [2.76, 5.22, 47.99], [0.14, 3.74, 48.1], [7.83, 5.15, 48.06], [4.53, 5.36, 48.26], [1.95, 3.6, 48.19], [9.58, 5.28, 48.46], [7.05, 3.53, 48.19], [10.27, 0.65, 46.94], [7.76, 2.54, 46.79], [5.19, 0.6, 46.84], [2.61, 2.5, 46.8], [9.7, 2.66, 46.8], [7.19, 0.63, 46.79], [4.49, 2.37, 46.92], [2.07, 0.64, 46.75], [5.16, 3.5, 45.3], [2.68, 5.46, 45.17], [0.04, 3.56, 45.21], [7.77, 5.4, 45.18], [4.6, 5.53, 45.21], [2.05, 3.54, 45.21], [9.67, 5.32, 45.28], [7.26, 3.51, 45.19], [10.33, 0.64, 43.65], [7.85, 2.58, 43.65], [5.21, 0.68, 43.65], [2.61, 2.54, 43.65], [9.78, 2.66, 43.65], [7.21, 0.67, 43.65], [4.5, 2.43, 43.65], [2.12, 0.64, 43.65], [5.17, 3.53, 42.08], [2.69, 5.47, 42.08], [0.05, 3.56, 42.08], [7.77, 5.42, 42.08], [4.62, 5.55, 42.08], [2.05, 3.56, 42.08], [9.66, 5.31, 42.08], [7.28, 3.53, 42.08], [10.33, 0.64, 40.5], [7.85, 2.58, 40.5], [5.21, 0.68, 40.5], [2.61, 2.54, 40.5], [9.78, 2.66, 40.5], [7.21, 0.67, 40.5], [4.5, 2.43, 40.5], [2.12, 0.64, 40.5], [5.17, 3.53, 38.92], [2.69, 5.47, 38.92], [0.05, 3.56, 38.92], [7.77, 5.42, 38.92], [4.62, 5.55, 38.92], [2.05, 3.56, 38.92], [9.66, 5.31, 38.92], [7.28, 3.53, 38.92], [10.33, 0.64, 37.35], [7.85, 2.58, 37.35], [5.21, 0.68, 37.35], [2.61, 2.54, 37.35], [9.78, 2.66, 37.35], [7.21, 0.67, 37.35], [4.5, 2.43, 37.35], [2.12, 0.64, 37.35], [5.14, 3.52, 35.74], [2.68, 5.47, 35.82], [0.05, 3.54, 35.76], [7.77, 5.42, 35.81], [4.6, 5.55, 35.8], [2.05, 3.56, 35.79], [9.67, 5.31, 35.75], [7.24, 3.53, 35.8], [10.34, 0.6, 34.0], [7.79, 2.55, 34.26], [5.19, 0.65, 34.16], [2.57, 2.5, 34.25], [9.72, 2.62, 34.18], [7.18, 0.65, 34.26], [4.47, 2.41, 34.12], [2.1, 0.62, 34.35], [5.1, 3.54, 32.55], [2.59, 5.47, 32.77], [10.28, 3.57, 32.64], [7.71, 5.44, 32.72], [4.5, 5.51, 32.77], [1.93, 3.62, 32.72], [9.59, 5.32, 32.6], [7.18, 3.58, 32.73], [0.03, 0.58, 30.77], [7.67, 2.45, 31.31], [5.16, 0.79, 31.03], [2.39, 2.45, 31.32], [9.57, 2.79, 30.98], [6.93, 0.8, 31.41], [4.3, 2.6, 30.85], [1.72, 0.83, 31.68]], "largest_force_eV_per_A": 0.062}, "notes_on_the_results": {"warnings": ["Alone, the slab of NiSi₃P₄ has states deep in its gap, as a face that isn't fully reconstructed does. Its bare levels, the dipole and the work may therefore be far from a real surface's, and so may the line-up where the crystals hardly bond.", "In the slab of ScAl₃N₄, the elements' potentials have shifted from the bulk's by amounts that differ by 0.28 eV, and their mean places its edges.", "Alone, the slab of NiSi₃P₄ has rearranged, moving an atom of Ni by 1.9 Å. Its bare levels are that slab's, and the work is measured against it."]}, "run_times": ["structure search with the learned potential PET-MAD and D3 (352 atoms): 1,553 s on 16 vCPUs (AMD EPYC).", "r²SCAN+rVV10 potentials and edges of a bulk crystal in our DFT code, 2 runs (8 atoms): 4 to 7 s each on 16 vCPUs (AMD EPYC, Intel Xeon).", "HSE06 band edges of a bulk crystal in our DFT code, 2 runs (8 atoms): 8 s each on 16 vCPUs (AMD EPYC).", "r²SCAN+rVV10 relaxation of a slab in our DFT code, 5 runs (160 to 352 atoms): 117 to 1,890 s each on 16 vCPUs (AMD EPYC).", "r²SCAN+rVV10 single point of a slab in our DFT code, 5 runs (160 to 352 atoms): 54 to 504 s each on 16 vCPUs (AMD EPYC)."]}